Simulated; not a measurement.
{"film": "amorphous In–Ga–Zn oxide (In:Ga:Zn = 1:3:2)", "defect": "two H in an oxygen vacancy", "series": "Pairs of H in oxygen vacancies in amorphous In–Ga–Zn oxide (In:Ga:Zn = 1:3:2), from site to site", "method": "Plane-wave PAW DFT in our DFT code, at the one k-point (¼, ¼, ¼) and at the film's own fixed lattice. r²SCAN found the structures, with the middle of a smooth cutoff at 330 eV in the searches and then at 540 eV. HSE06, DD-PBE0 and HISS are single points at those structures, at 510 eV. DD-PBE0 has 1/ε∞ = 0.294 of exact exchange, by the film's calculated ε∞, and HISS is a double range-separated hybrid. An even number of electrons was relaxed without spin, and then tested for a lower magnetic state in r²SCAN, but in the hybrids only at saddles with a narrow gap. \"HSE06, relaxed\" is no single point, but has each structure converged again in HSE06. At each charge DFT relaxed starting structures about the site, and for a full shell that stayed there a learned potential proposed more. The lowest form at the site was taken, which needn't be the lowest in the cell. Where hops were searched, it then settled, step by step, into any lower minimum that it reaches with its electrons kept, either over less than 0.2 eV or, if that minimum is no hop away, by a way no higher than its lowest hop. Values are for the settled form unless they say otherwise. At charge 0 only forms with both H on metals were searched, and others may lie lower. At +2, which was searched less widely, the pair is H₂, or one H on metal with a hydroxyl near it. A hop moves an O or H by over 1.5 Å to another site, or changes what an H is bonded to. It keeps any trapped electrons at every minimum and saddle on its way, and in r²SCAN has a barrier back of at least 0.15 eV. Its barrier is r²SCAN's highest saddle over the start, with no zero-point energy or correction for images. Where it has several, those within 0.1 eV of that one were tested too, and some lower ones, as where its prefactor is large. Its rate adds the waiting time over any of them that lengthens the wait by a quarter or more in some method. An untested one may still be the slowest. A rate is along that one way, and counts no time in any minimum but the start. A hop's end may fall further. A single hop may be undone, so these aren't the activation energies of diffusion. Climbing-image nudged elastic bands (NEBs) ran towards the likeliest neighbouring minima. A saddle was sought at each hump, and any that converged was relaxed down both sides, until saddles, or NEBs with no hump, joined the two ends, or a few rounds had run. The lowest hops found are given, with each sort of end in turn. Rates are from harmonic transition-state theory with quantum modes and no thermal expansion, times Skodje and Truhlar's tunnelling factor for a parabolic barrier. A prefactor is one saddle's rate divided by exp(−barrier/kT), so it includes the zero-point energy, which the barrier leaves out. Every method's rate has r²SCAN's prefactor, in which any other mode within 15 cm⁻¹ of zero counts as 15. The modes are the whole cell's, at the lower cutoff. Structures and charges are r²SCAN's. In, Ga and Zn count as bonded to O within 2.65, 2.35 and 2.5 Å, and to H within 2.45, 2.2 and 2.25. A bond to O is broken or made if it passes that by 0.15 Å on both sides. Coordinates are in Å from the O, the vacant site, the H or the middle of two H.", "film's_making": "The film is modelled by 8 cubic, periodic and stoichiometric cells of 168 atoms, with no surface and no hydrogen of their own. A learned potential cooled each from a melt, at 10 K/ps from 1,900 to 700 K, at no pressure. r²SCAN relaxed the cells to zero pressure, though a cube keeps a shear stress of about 1 GPa, and aged them: it put a vacancy (neutral, and +2) or a proton at each O, or a hydride beside each metal atom, relaxed, undid that and relaxed again, and kept any form that was over 0.04 eV lower with no O–O or metal–metal bond. A wider search can still find lower ones. A sputtered or ALD film isn't made so, and its structure may differ.", "known_errors": "At 34 sites r²SCAN's search was repeated with twice the effort and another seed. Of their 50 lowest barriers, 37 stayed within 0.05 eV. The rest moved by a median of 24%, and three several-fold, mostly as the defect began in another form. At the full cutoff and with opposite finite differences, 12 hops' r²SCAN prefactors moved by 0.08 of a decade (root mean square; 20%), but the harmonic approximation itself wasn't tested. Converged again in cells eight times as large, in r²SCAN at the lower cutoff, 61 barriers moved by 0.10 eV (root mean square; 12% of their mean), and most where the defect rearranges the film widely. Nine more had saddles whose filled level lay over r²SCAN's conduction edge or within 0.3 eV of it, and at least four of those ionised. Even with their electrons kept at the defect, the nine fell by 25% on average (17% in HSE06 at those structures), and two by over 75%. At the same structures, 31 r²SCAN barriers differed in VASP by 0.05 eV (root mean square; 6%). Against the RPA at the same structures, 36 barriers of defects with H were on average 12% lower in r²SCAN, and 7 to 8% in HSE06 and DD-PBE0, while HISS's scattered by 12%. For 24 of bare vacancies, the root mean square difference was 5% in HSE06 and DD-PBE0, 10% in r²SCAN and 14% in HISS.", "lab_check": "We found no measured barrier or rate that is known to be this defect's, so these values are unchecked. Models of films' anneals and transistors' drift that were built on like calculations have missed their tests against measurements.", "cell": {"atoms": "In12 Ga36 Zn24 O96", "side_Å": 12.81, "film's_density_g/cm³": 5.48}, "site": "cell 2, site 85 (GaZn3), an O that was chosen at random, apart from its cell's others", "charges": [{"charge": "0", "start": {"vacant_O_site_in_the_perfect_film": {"its_metals_(and_how_many_O_each_has)": "Ga at 1.82 Å (4 O), Zn at 1.99 Å (5 O), Zn at 2.00 Å (5 O), Zn at 2.02 Å (6 O)", "Bader_charge_e": -1.3, "electron's_potential_energy_over_the_mean_at_O_eV": 0.39}, "hydrogen_is": "two H on metals", "hydrogen": [{"nearest_O_Å": 2.483, "its_metals": "Ga at 1.60 Å (3 O), Zn at 2.04 Å (5 O), Zn at 2.11 Å (4 O)", "other_H_Å": 2.252, "Bader_charge_e": -0.47}, {"nearest_O_Å": 2.39, "its_metals": "Zn at 1.57 Å (3 O), Ga at 1.82 Å (4 O)", "other_H_Å": 2.252, "Bader_charge_e": -0.44}]}, "search": "91 relaxations at neighbouring places, 44 NEBs and 48 saddles", "ionising": "It can give electrons to the conduction band, as it becomes one H on metal and a hydroxyl. In r²SCAN the lowest such way found has its top 1.03 eV over the start. That is only an upper bound, and has no rate, since the band lies well over its true edge at this k-point.", "hops": [{"hop": "H moves among the metals", "saddles_on_the_way": 2, "H_moves_Å": [0.54, 3.1], "film's_change": {"furthest_move": "O by 1.94 Å", "move_over_0.5_Å": "3 O", "bonds_broken": "1 In–O, 1 Ga–O and 2 Zn–O", "bonds_made": "1 In–O, 1 Ga–O and 3 Zn–O"}, "saddle": {"its_unstable_mode_moves_most": "H", "hydrogen": [{"nearest_O_Å": 2.523, "its_metals": "Ga at 1.62 Å (3 O), Zn at 2.16 Å (4 O), Zn at 2.22 Å (5 O)", "other_H_Å": 3.858, "Bader_charge_e": -0.48}, {"nearest_O_Å": 2.517, "its_metals": "Zn at 1.60 Å (3 O), Ga at 2.15 Å (4 O)", "other_H_Å": 3.858, "Bader_charge_e": -0.44}], "atoms_within_3.5_Å_of_the_moving_H_xyz": "H 0.00 0.00 0.00; Zn -0.42 -1.09 -1.08; Ga -0.99 1.73 0.81; Zn 2.32 -0.81 -0.35; O -2.00 1.35 -0.73; O -0.40 0.87 2.34; O 0.78 -2.52 -0.38; O 0.51 2.65 0.20; Zn 1.32 -0.19 2.50; O 2.47 0.97 -1.09; Ga 1.15 2.20 -1.48; O 0.11 -1.72 2.56; O 0.52 -1.26 -2.84; O -0.01 1.64 -2.74; O 2.91 -0.06 1.43; Ga 0.76 -2.96 1.36; O -1.98 -2.77 -0.51", "imaginary_wavenumber_cm⁻¹": 114}, "end": {"hydrogen_is": "two H on metals", "hydrogen": [{"nearest_O_Å": 2.505, "its_metals": "Ga at 1.61 Å (3 O), Zn at 2.15 Å (4 O), Zn at 2.18 Å (5 O)", "other_H_Å": 4.121, "Bader_charge_e": -0.47}, {"nearest_O_Å": 2.673, "its_metals": "Zn at 1.67 Å (3 O), Zn at 1.72 Å (3 O)", "other_H_Å": 4.121, "Bader_charge_e": -0.46}]}, "end_over_the_start_eV": {"r²SCAN": -0.75, "HSE06": -0.58, "DD-PBE0": -0.5, "HISS": -0.31}, "barrier_eV": {"r²SCAN": 0.21, "HSE06": 0.37, "DD-PBE0": 0.44, "HISS": 0.66, "HSE06, relaxed": 0.37}, "barrier's_range_across_methods": {"eV": 0.45, "percent_of_their_mean": 109}, "zero-point_change_eV": -0.14, "other_saddles_that_slow_it": [{"over_r²SCAN's_highest_eV": {"r²SCAN": -0.03, "HSE06": -0.1, "DD-PBE0": -0.15, "HISS": -0.31}, "imaginary_wavenumber_cm⁻¹": 109, "zero-point_change_eV": -0.07, "prefactor_THz": {"100 °C": 43.0, "250 °C": 32.0, "400 °C": 28.0}}], "rates": {"100 °C": {"prefactor_THz": 490.0, "log10_of_the_rate_per_second": {"r²SCAN": 11.1, "HSE06": 9.6, "DD-PBE0": 8.7, "HISS": 5.8, "HSE06, relaxed": 9.5}, "range_in_decades": 5.3, "H's_rate_over_D's": 1.4}, "250 °C": {"prefactor_THz": 230.0, "log10_of_the_rate_per_second": {"r²SCAN": 11.6, "HSE06": 10.6, "DD-PBE0": 10.0, "HISS": 8.0, "HSE06, relaxed": 10.6}, "range_in_decades": 3.6, "H's_rate_over_D's": 1.2}, "400 °C": {"prefactor_THz": 160.0, "log10_of_the_rate_per_second": {"r²SCAN": 12.0, "HSE06": 11.2, "DD-PBE0": 10.8, "HISS": 9.3, "HSE06, relaxed": 11.1}, "range_in_decades": 2.7, "H's_rate_over_D's": 1.2}}, "notes": ["At the end, relaxing in HSE06 led to another structure, with a move of 0.7 Å, so that has no value.", "Its rates, and H's over D's (in r²SCAN), count the other saddle given too, while the barrier and the prefactor beside them are those of r²SCAN's highest alone. A height over it is from single points at both saddles, as the search left them, with spin tested only at a narrow gap. Relaxed HSE06 takes HSE06's."]}, {"hop": "from two H on metals to H₂", "saddles_on_the_way": 2, "H_moves_Å": [2.32, 1.31], "film's_change": {"furthest_move": "O by 1.20 Å", "move_over_0.5_Å": "3 O, 1 Zn and 1 Ga", "bonds_broken": "1 In–O, 2 Ga–O and 2 Zn–O", "bonds_made": "1 In–O, 2 Ga–O and 1 Zn–O"}, "saddle": {"its_unstable_mode_moves_most": "H", "hydrogen": [{"nearest_O_Å": 2.594, "its_metals": "Ga at 1.82 Å (3 O), Zn at 2.12 Å (3 O)", "other_H_Å": 0.986, "Bader_charge_e": -0.06}, {"nearest_O_Å": 2.225, "its_metals": "Zn at 1.82 Å (3 O), Zn at 2.13 Å (3 O)", "other_H_Å": 0.986, "Bader_charge_e": -0.3}], "atoms_within_3.5_Å_of_the_moving_H_xyz": "H 0.00 0.00 0.00; H 0.21 -0.42 0.87; Ga -0.57 1.12 -1.32; Zn 1.75 0.53 1.09; Zn -1.62 -1.48 0.60; Zn 1.50 -0.68 -1.72; O -2.58 0.04 0.29; O 0.83 2.01 1.82; O -0.79 2.77 -0.25; O 2.85 0.31 -0.57; O -0.60 -2.90 -0.07; O 1.03 1.37 -2.50; O -0.12 -1.53 -2.65; Ga 1.05 -2.82 0.85; O 2.16 -2.23 -0.45; O 0.99 -1.82 2.41; Ga -1.03 2.59 1.74; O -2.29 0.90 -2.36", "imaginary_wavenumber_cm⁻¹": 736}, "end": {"hydrogen_is": "H₂", "hydrogen": [{"nearest_O_Å": 2.163, "its_metals": "Zn at 2.18 Å (3 O)", "other_H_Å": 0.748, "Bader_charge_e": -0.12}, {"nearest_O_Å": 1.914, "other_H_Å": 0.748, "Bader_charge_e": 0.09}], "trapped_electrons": {"of_the_highest_filled_level": "Ga with 3 O has 28% (and gains 0.91 e), Zn with 5 O has 8% (and gains 0.16 e)", "closest_of_those_metals": "Ga–Zn at 2.56 Å, against 2.87 in the perfect film"}}, "end_over_the_start_eV": {"r²SCAN": 0.79, "HSE06": 0.89, "DD-PBE0": 0.99, "HISS": 1.13, "HSE06, relaxed": 0.88}, "barrier_eV": {"r²SCAN": 1.35, "HSE06": 1.56, "DD-PBE0": 1.69, "HISS": 1.9, "HSE06, relaxed": 1.55}, "barrier's_range_across_methods": {"eV": 0.55, "percent_of_their_mean": 34}, "zero-point_change_eV": -0.19, "rates": {"100 °C": {"prefactor_THz": 10000.0, "log10_of_the_rate_per_second": {"HSE06": -5.1, "DD-PBE0": -6.9, "HISS": -9.7, "HSE06, relaxed": -4.9}, "range_in_decades": 4.8, "H's_rate_over_D's": 3.3}, "250 °C": {"prefactor_THz": 3000.0, "log10_of_the_rate_per_second": {"HSE06": 0.4, "DD-PBE0": -0.8, "HISS": -2.9, "HSE06, relaxed": 0.6}, "range_in_decades": 3.4, "H's_rate_over_D's": 2.2}, "400 °C": {"prefactor_THz": 1700.0, "log10_of_the_rate_per_second": {"HSE06": 3.5, "DD-PBE0": 2.5, "HISS": 1.0, "HSE06, relaxed": 3.7}, "range_in_decades": 2.7, "H's_rate_over_D's": 1.9}}, "notes": ["At the saddle, in r²SCAN, the highest filled level lies over the conduction edge or within 0.3 eV of it, so in a larger cell the band may take its electrons.", "Its prefactor is unusually large, as the modes are much softer at the saddle. The harmonic rate may be too high, or another of its saddles may limit it."]}, {"hop": "from two H on metals to one H on metal and a hydroxyl", "saddles_on_the_way": 1, "H_moves_Å": [1.76, 2.92], "film's_change": {"furthest_move": "O by 0.99 Å", "move_over_0.5_Å": "3 O and 2 Zn", "bonds_broken": "1 In–O, 1 Ga–O and 3 Zn–O", "bonds_made": "1 In–O and 3 Zn–O"}, "saddle": {"its_unstable_mode_moves_most": "H", "hydrogen": [{"nearest_O_Å": 2.626, "its_metals": "Ga at 1.77 Å (3 O), Zn at 1.99 Å (3 O)", "other_H_Å": 1.045, "Bader_charge_e": -0.16}, {"nearest_O_Å": 2.311, "its_metals": "Zn at 1.61 Å (3 O), Zn at 2.23 Å (5 O)", "other_H_Å": 1.045, "Bader_charge_e": -0.28}], "atoms_within_3.5_Å_of_the_moving_H_xyz": "H 0.00 0.00 0.00; H 0.94 0.11 0.45; Ga -0.80 1.02 -1.20; Zn -1.65 -1.12 0.01; Zn 1.47 -0.80 -1.51; Zn 1.10 0.32 2.03; O 0.80 1.21 -2.19; O -2.56 0.42 0.79; O -1.01 2.58 -0.11; O 0.27 -1.54 2.38; O -0.30 -1.59 -2.39; O -0.91 -2.88 0.09; Ga -1.56 1.96 1.72; O 1.94 -2.34 -0.21; O 2.99 0.07 -0.61; Ga 0.69 -2.78 1.06; O 0.28 2.07 2.25; O -2.57 0.83 -2.05", "imaginary_wavenumber_cm⁻¹": 700}, "end": {"hydrogen_is": "one H on metal and a hydroxyl", "hydrogen": [{"nearest_O_Å": 2.376, "its_metals": "Zn at 1.60 Å (3 O), Zn at 2.22 Å (5 O)", "other_H_Å": 1.523, "Bader_charge_e": -0.47}, {"nearest_O_Å": 0.985, "next_O_Å": 2.52, "between_those_O_Å": 3.09, "nearest_O's_metals": "Zn at 1.97 Å (4 O), In at 2.08 Å (6 O), Zn at 2.34 Å (5 O)", "other_H_Å": 1.523, "Bader_charge_e": 0.56}], "trapped_electrons": {"of_the_highest_filled_level": "Ga with 3 O has 19% (and gains 0.75 e), Zn with 3 O has 12% (and gains 0.30 e)", "closest_of_those_metals": "Ga–Zn at 2.47 Å, against 3.18 in the perfect film"}}, "end_over_the_start_eV": {"r²SCAN": 0.38, "HSE06": 0.47, "DD-PBE0": 0.59, "HISS": 0.84}, "barrier_eV": {"r²SCAN": 1.51, "HSE06": 1.7, "DD-PBE0": 1.82, "HISS": 2.02, "HSE06, relaxed": 1.7}, "barrier's_range_across_methods": {"eV": 0.5, "percent_of_their_mean": 29}, "zero-point_change_eV": -0.15, "rates": {"100 °C": {"prefactor_THz": 2000.0, "log10_of_the_rate_per_second": {"HSE06": -7.7, "DD-PBE0": -9.3, "HISS": -11.9, "HSE06, relaxed": -7.7}, "range_in_decades": 4.3, "H's_rate_over_D's": 2.5}, "250 °C": {"prefactor_THz": 800.0, "log10_of_the_rate_per_second": {"HSE06": -1.5, "DD-PBE0": -2.6, "HISS": -4.5, "HSE06, relaxed": -1.5}, "range_in_decades": 3.0, "H's_rate_over_D's": 1.9}, "400 °C": {"prefactor_THz": 530.0, "log10_of_the_rate_per_second": {"HSE06": 2.0, "DD-PBE0": 1.1, "HISS": -0.4, "HSE06, relaxed": 2.0}, "range_in_decades": 2.4, "H's_rate_over_D's": 1.7}}, "notes": ["At the saddle, in r²SCAN, the highest filled level lies over the conduction edge or within 0.3 eV of it, so in a larger cell the band may take its electrons.", "At the end, in r²SCAN, the highest filled level lies over the conduction edge or within 0.3 eV of it, so in a larger cell the band may take its electrons.", "At the end, relaxing in HSE06 led to another structure, with a move of 1.2 Å, so that has no value."]}], "notes": ["It also shifts to and from a neighbouring place, over less than 0.2 eV and with too low a barrier back to count as a hop."]}], "note_on_the_runs": "A run of rough relaxations has up to four, with the time of all and the steps of the longest.", "run_times": ["rough r²SCAN relaxations of a search, in our DFT code, 24 runs (169 atoms): 275 to 795 s each on 8 vCPUs (AMD EPYC, Intel Xeon).", "rough r²SCAN bands, with their saddles and descents, in our DFT code, 44 runs (169 atoms): 73 to 2,951 s each on 8 vCPUs (AMD EPYC, Intel Xeon).", "r²SCAN saddle search and single point, in our DFT code, 4 runs (169 atoms): 267 to 545 s each on 8 vCPUs (AMD EPYC).", "single points in HSE06, DD-PBE0, HISS, with the search for lower states, in our DFT code, 6 runs (169 atoms): 37 to 110 s each on one H200.", "HSE06 saddle search and single point, in our DFT code, 3 runs (169 atoms): 34 to 46 s each on one H200.", "r²SCAN relaxation and single point, in our DFT code, 3 runs (169 atoms): 218 to 286 s each on 8 vCPUs (AMD EPYC).", "HSE06 relaxation and single point, in our DFT code, 3 runs (169 atoms): 23 to 41 s each on one H200.", "the whole cell's rough r²SCAN force constants, by finite differences, in our DFT code, 4 runs (169 atoms): 159 to 187 s each on one H200.", "the whole cell's rough r²SCAN force constants, by finite differences, in our DFT code (169 atoms): 201 s on one H100.", "single points in r²SCAN, HSE06, DD-PBE0, HISS, with the search for lower states, in our DFT code, 2 runs (169 atoms): 45 to 55 s each on one H100."]}